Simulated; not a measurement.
{"title": "Solution and diffusion of B in amorphous Al₆₀Ti₄₀", "host": "amorphous Al₆₀Ti₄₀", "guest": "B", "method": "Plane-wave PAW DFT in VASP 6.6.1, as means over periodic cells of 100 to 120 atoms that learned potentials quenched. The learned potential PET-MAD-S 1.6 mapped the guest's sites and hops. r²SCAN chose among them, and relaxed the lowest site and the highest saddle. PBEsol and RPBE are single points on those structures, scaled to their own volumes of the host, and may themselves prefer others. The searches, relaxations and vibrations used 400 eV, the k-point (¼, ¼, ¼), Gaussian smearing of 0.15 eV and, for most elements, cheaper PAW files. The final single points used 500 eV, a shifted 2×2×2 mesh and smearing of 0.1 eV, extrapolated to none, with the files B_GW, Al, Ti_sv. Atoms were moved without spin. r²SCAN's final run was repeated from starting moments for the glass alone, and for another structure if that or a rough test of its own gained over 0.01 eV. The lower counts, and the other methods have no spin. r²SCAN favours moments, so a few μB in a cell needn't mean that the real glass is magnetic. The potential's own forces on the glass alone were subtracted from it, and we added weak springs against the glass's rearrangements, which it puts too low. Sites and tops were ranked by DFT's single points, less the potential's estimate of their further relaxation, and it also chose the steps of DFT's relaxations. The highest saddle was converged on DFT's forces, has a negative curvature along its mode, and was relaxed to both sides. The energies of the other sites and tops are r²SCAN's single points at structures that the potential relaxed, and so are too high, and can lie over the converged saddle. The chain's neighbours and jumps are all the potential's, and its sample of places is spread evenly over the potential's ranking.", "lab_check": "Its check against one experiment passed, which shows little. For B in a Ti–Ni glass, r²SCAN's activation energy of diffusion was 19% too low, and the effective barrier from D at 644 K was 3% too high, for marks of 25% that were set beforehand. That measurement was known to us, and the glass's own atoms probably move with the B. No other host or quantity was checked.", "known_errors": "Six cells with H, O or F were repeated in r²SCAN in four ways: on a 3×3×3 mesh, at 600 eV with more exact PAW files, relaxed on the final settings, and in a second program (our DFT code). The activation energy of diffusion moved by at most 0.08 eV or 6%, and the solution energy by at most 0.03 eV or 14% for H, and 0.11 eV or 3% for O and F. The search can err by more. A harder map, from another seed, changed neither energy in three cells with H. In six with O or F it left the solution energy alone, and changed the activation energy by −7 to +3%, or once by −13% through a fall of the glass's own. In three with Cl it moved the solution energy by −0.9 to +0.2 eV (up to 70%), and the activation energy by −8 to +39%. Relaxing four more sites in DFT gave a lower total energy in 2 of 12 cells with O or F, by 8 and 24% of the activation energy, perhaps through falls of the glass's own. No other guest had these tests. They came before a further search, with the guest in each host atom's place, which a cell names if it had it. Between the cells of one glass, the activation energy of diffusion has a standard deviation of about 15%. The solution energy's is 0.06 eV for H in alloys and 0.2 eV in nitrides and carbides (of a typical 0.4 eV), 0.2 to 0.3 eV for N, O and F (about 10%), 0.3 to 0.4 eV for B, C and Cl (35 to 50%), and 0.2, 0.45 and 0.7 eV for He, S and Ar (about 20%). Br's is 0.7 eV, as large as its typical value. A smaller difference between two hosts may be chance.", "the_host": {"cells": "3 periodic cells with no surface, chosen from four or five for a low energy and no strong Bragg peak, though so small a cell can be partly ordered or demixed. Learned potentials quenched them from the melt (PET-MAD-S 1.6 at about 60 and 700 K/ps). The learned PET-MAD-S 1.6 annealed each briefly and kept whichever of 630 or more local disturbances, swaps of unlike atoms among them, lowered it, and r²SCAN relaxed it to about zero stress, in our DFT code, which also gave its density and modulus. Such a glass can still settle further, and a deposited film can be more porous, less pure or crystalline.", "atoms_in_a_cell": {"Al": 60, "Ti": 40}, "density_g_cm3": 3.57, "rough_bulk_modulus_GPa": 110.0}, "definitions": "The guest is one added, neutral atom in a cell of fixed size. No atom is taken out, so a slow reaction with the film could end lower. Its solution energy is that of the lowest site found, over the glass and one atom's share of α-rhombohedral B, in the same method. The activation energy of permeation is that of the highest saddle on the lowest chain of hops found that repeats without end, in whichever direction is easiest, from the same zero, and can be negative. That of diffusion is the difference of the two. Both are for a dilute guest that has found the lowest site, with no pores, surfaces or other guests, and none of the three includes vibrations. A chain restores the glass once in each period, so any easier way that leaves it changed, as by trading places with its atoms, is missed. Sites at which the potential shows that the glass has had a fall of its own aren't used. Where DFT still finds that the glass's moves at the site or the saddle lower it without the guest, that energy counts from the lower glass. The guest's own damage can hide such a fall, and none is taken out of the total energies of the chain and the other places. Vibrations are the guest's own, harmonic, with the host held, and at the saddle the two highest count. All three can be real there, since the unstable mode also moves the host. A zero-point term is to be added to its energy. D can be off by several orders of magnitude, and by most when cold. It's the chain's mean squared jump times the quantum harmonic rate from the lowest site over the highest saddle, with no tunnelling, no other sites filled and no other saddles. Its mean over the cells is geometric. A partial volume comes from the rise in pressure and the host's rough bulk modulus, and so does the estimated change at a relaxed volume, which isn't included in any value. Neighbours are at most 15% farther than the nearest atom, or 28% once each distance is divided by the sum of the two covalent radii. atoms_near gives the x, y and z from the guest, in Å, of the atoms within 3.4 Å. Charges are Bader's.", "means_over_the_cells": {"solution_energy_eV": {"r²SCAN": -0.98, "PBEsol": -0.95, "RPBE": -0.8}, "activation_energy_of_permeation_eV": {"r²SCAN": 1.08, "PBEsol": 1.15, "RPBE": 1.06}, "activation_energy_of_diffusion_eV": {"r²SCAN": 2.07, "PBEsol": 2.1, "RPBE": 1.86}, "zero-point_terms_eV": {"r²SCAN": {"activation_energy_of_diffusion": -0.01}}, "log10_of_D_in_m²_per_s": {"25 °C": {"r²SCAN": -41.5, "PBEsol": -42.0, "RPBE": -38.0, "spread": 3.9}, "100 °C": {"r²SCAN": -34.4, "PBEsol": -34.8, "RPBE": -31.7, "spread": 3.2}, "400 °C": {"r²SCAN": -22.0, "PBEsol": -22.2, "RPBE": -20.4, "spread": 1.7}}}, "methods_agree_on_the_sign_of": {"solution_energy": true, "activation_energy_of_permeation": true}, "methods'_spread_as_a_%_of_the_activation_energy_of_diffusion": 11, "by_cell": {"cell 1": {"search": "On the potential, 220 starts, 100 shakes of the lower sites and 335 rough paths gave sites at 126 places over 1 Å apart, and 51 saddles. No saddles were found to join 6 of the paths that were refined, which count by their highest points. In its further search for the lowest site, 500 starts had the guest in a host atom's place, and that atom in a hole beside it.", "solution_energy_eV": {"r²SCAN": -1.04, "PBEsol": -0.94, "RPBE": -0.83}, "activation_energy_of_permeation_eV": {"r²SCAN": 1.11, "PBEsol": 1.03, "RPBE": 0.97}, "activation_energy_of_diffusion_eV": {"r²SCAN": 2.15, "PBEsol": 1.98, "RPBE": 1.8}, "r²SCAN": {"lowest_site": {"neighbours_Å": "Al 2.19, Al 2.22, Al 2.25, Al 2.32, Ti 2.35, Ti 2.41, Ti 2.44, Ti 2.64", "charge_e": -3.01, "cell's_moment_μB": {"with_the_guest": 5.49, "glass_alone": 6.21}, "wavenumbers_per_cm": "389, 426, 561", "partial_volume_Å³": 0.3, "estimated_change_at_a_relaxed_volume_eV": 0.0, "host's_largest_move_Å": "Al 0.47", "without_the_guest": "the glass relaxes back", "atoms_near": "Al -1.29 -1.77 -0.03; Al 1.24 0.37 1.80; Al 1.86 0.98 -0.80; Al 0.51 -0.82 -2.11; Ti -1.78 0.47 -1.46; Ti -0.26 2.36 0.41; Ti 1.71 -1.73 0.17; Ti -1.69 0.20 2.03; Ti 0.02 -2.41 2.28"}, "highest_saddle": {"neighbours_Å": "Ti 2.08, Al 2.10, Al 2.13, Ti 2.14, Ti 2.14", "cell's_moment_μB": {"with_the_guest": 4.28, "glass_alone": 6.21}, "wavenumbers_per_cm": "313, 576, 626", "partial_volume_Å³": 10.8, "estimated_change_at_a_relaxed_volume_eV": -0.03, "host's_largest_move_Å": "Ti 0.61", "without_the_guest": "the glass relaxes back", "atoms_near": "Ti 0.86 1.45 -1.21; Al -1.14 1.49 0.94; Al 1.37 -1.41 -0.82; Ti -0.03 -1.02 1.88; Ti -1.77 -1.10 -0.49; Al -0.16 -0.48 -2.91; Ti -1.82 1.56 -2.01; Al 2.75 -0.57 1.49; Al 1.09 1.50 2.60"}, "total_energies_over_the_lowest_site's_on_the_searches'_settings_eV": {"an_even_sample_of_the_places": [["3 Al, 4 Ti", 0.52], ["3 Al, 4 Ti", 1.03], ["3 Al, 5 Ti", 1.49], ["2 Al, 4 Ti", 1.44], ["5 Al, 2 Ti", 1.42], ["3 Al, 4 Ti", 1.46], ["3 Al, 3 Ti", 1.7], ["3 Al, 3 Ti", 1.62], ["3 Al, 3 Ti", 1.97], ["3 Al, 3 Ti", 2.06]], "one_period_of_the_chain": [{"from": "4 Al, 3 Ti", "site_eV": 1.59, "jump_Å": 2.5, "through": "2 Al, 3 Ti", "converged_saddle_eV": 2.09}, {"from": "3 Al, 4 Ti", "site_eV": 1.56, "jump_Å": 1.9, "through": "2 Al, 3 Ti", "top_eV": 1.77}, {"from": "2 Al, 6 Ti", "site_eV": 0.45, "jump_Å": 1.3, "through": "2 Al, 4 Ti", "top_eV": 0.88}, {"from": "3 Al, 4 Ti", "site_eV": 0.89, "jump_Å": 2.5, "through": "2 Al, 4 Ti", "top_eV": 2.07}, {"from": "2 Al, 4 Ti", "site_eV": 0.74, "jump_Å": 2.4, "through": "2 Al, 2 Ti", "top_eV": 1.74}, {"from": "3 Al, 4 Ti", "site_eV": 0.93, "jump_Å": 1.4, "through": "3 Al, 3 Ti", "top_eV": 1.39}, {"from": "4 Al, 4 Ti", "site_eV": 1.36, "jump_Å": 2.2, "through": "2 Al, 3 Ti", "top_eV": 1.97}, {"from": "3 Al, 3 Ti", "site_eV": 1.79, "jump_Å": 1.3, "through": "3 Al, 3 Ti", "top_eV": 2.18}, {"from": "3 Al, 4 Ti", "site_eV": 1.44, "jump_Å": 2.9, "through": "2 Al, 4 Ti", "rough_path's_top_eV": 1.76}, {"from": "3 Al, 4 Ti", "site_eV": 1.23, "jump_Å": 2.8, "through": "4 Al, 2 Ti", "top_eV": 2.13}]}}}, "cell 2": {"search": "On the potential, 220 starts, 100 shakes of the lower sites and 344 rough paths gave sites at 122 places over 1 Å apart, and 44 saddles. No saddles were found to join 2 of the paths that were refined, which count by their highest points. In its further search for the lowest site, 500 starts had the guest in a host atom's place, and that atom in a hole beside it.", "solution_energy_eV": {"r²SCAN": -0.89, "PBEsol": -0.92, "RPBE": -0.76}, "activation_energy_of_permeation_eV": {"r²SCAN": 1.03, "PBEsol": 1.12, "RPBE": 1.01}, "activation_energy_of_diffusion_eV": {"r²SCAN": 1.91, "PBEsol": 2.04, "RPBE": 1.77}, "r²SCAN": {"lowest_site": {"neighbours_Å": "Al 2.19, Al 2.23, Ti 2.31, Ti 2.32, Al 2.37, Ti 2.38, Ti 2.60", "charge_e": -2.56, "cell's_moment_μB": {"with_the_guest": 4.58, "glass_alone": 5.43}, "wavenumbers_per_cm": "325, 480, 523", "partial_volume_Å³": 0.7, "estimated_change_at_a_relaxed_volume_eV": 0.0, "host's_largest_move_Å": "Ti 0.37", "without_the_guest": "the glass relaxes back", "atoms_near": "Al 2.03 -0.16 -0.80; Al -0.73 -0.91 1.90; Ti 0.19 -2.30 -0.13; Ti 0.18 2.14 0.87; Al -0.74 1.61 -1.57; Ti -2.35 -0.20 -0.30; Ti 1.79 -0.07 1.89; Ti -0.45 -0.77 -2.92"}, "highest_saddle": {"neighbours_Å": "Al 2.01, Ti 2.05, Ti 2.17, Al 2.25, Ti 2.31", "charge_e": -2.25, "cell's_moment_μB": {"with_the_guest": 4.64, "glass_alone": 5.43}, "wavenumbers_per_cm": "190, 492, 755", "partial_volume_Å³": 10.1, "estimated_change_at_a_relaxed_volume_eV": -0.02, "host's_largest_move_Å": "Ti 0.55", "without_the_guest": "the glass relaxes back", "atoms_near": "Al -1.98 0.33 0.00; Ti 1.98 0.33 0.42; Ti -0.30 0.03 -2.15; Al -0.28 0.74 2.10; Ti -0.31 -2.04 1.04; Al 0.35 2.85 0.52; Al -1.58 -2.40 -1.31; Al 1.71 2.19 -1.75; Al 2.34 -0.39 -2.36"}, "total_energies_over_the_lowest_site's_on_the_searches'_settings_eV": {"an_even_sample_of_the_places": [["4 Al, 3 Ti", 0.47], ["5 Al, 3 Ti", 0.55], ["3 Al, 5 Ti", 0.92], ["4 Al, 4 Ti", 1.24], ["2 Al, 4 Ti", 1.16], ["3 Al, 4 Ti", 1.46], ["4 Al, 3 Ti", 1.6], ["4 Al, 4 Ti", 1.55], ["3 Al, 3 Ti", 1.69], ["4 Al, 3 Ti", 2.06]], "one_period_of_the_chain": [{"from": "4 Al, 3 Ti", "site_eV": 0.47, "jump_Å": 3.7, "through": "2 Al, 3 Ti", "converged_saddle_eV": 1.91}, {"from": "4 Al, 4 Ti", "site_eV": 0.17, "jump_Å": 2.9, "through": "2 Al, 2 Ti", "top_eV": 1.59}, {"from": "2 Al, 4 Ti", "site_eV": 0.43, "jump_Å": 3.5, "through": "2 Al, 4 Ti", "top_eV": 1.52}, {"from": "3 Al, 4 Ti", "site_eV": 0.76, "jump_Å": 2.7, "through": "4 Al, 2 Ti", "top_eV": 1.83}, {"from": "5 Al, 4 Ti", "site_eV": 1.25, "jump_Å": 2.0, "through": "3 Al, 3 Ti", "top_eV": 1.43}, {"from": "2 Al, 6 Ti", "site_eV": 0.44, "jump_Å": 1.6, "through": "1 Al, 4 Ti", "top_eV": 1.17}, {"from": "2 Al, 5 Ti", "site_eV": 0.85, "jump_Å": 1.6, "through": "4 Al, 3 Ti", "top_eV": 1.49}, {"from": "2 Al, 4 Ti", "site_eV": 1.3, "jump_Å": 0.2, "saddle": "none on the potential"}, {"from": "4 Al, 4 Ti", "site_eV": 1.33, "jump_Å": 2.4, "through": "3 Al, 3 Ti", "top_eV": 1.76}, {"from": "3 Al, 3 Ti", "site_eV": 1.13, "jump_Å": 2.2, "through": "3 Al, 4 Ti", "top_eV": 1.47}]}}}, "cell 3": {"search": "On the potential, 220 starts, 100 shakes of the lower sites and 398 rough paths gave sites at 125 places over 1 Å apart, and 81 saddles. No saddles were found to join 9 of the paths that were refined, which count by their highest points. In its further search for the lowest site, 500 starts had the guest in a host atom's place, and that atom in a hole beside it.", "solution_energy_eV": {"r²SCAN": -1.02, "PBEsol": -0.99, "RPBE": -0.81}, "activation_energy_of_permeation_eV": {"r²SCAN": 1.12, "PBEsol": 1.29, "RPBE": 1.21}, "activation_energy_of_diffusion_eV": {"r²SCAN": 2.14, "PBEsol": 2.28, "RPBE": 2.02}, "r²SCAN": {"lowest_site": {"neighbours_Å": "Al 2.18, Al 2.23, Ti 2.34, Ti 2.38, Ti 2.41, Al 2.42, Ti 2.42, Al 2.44", "charge_e": -2.94, "cell's_moment_μB": {"with_the_guest": 3.89, "glass_alone": 5.04}, "wavenumbers_per_cm": "328, 426, 548", "partial_volume_Å³": -6.5, "estimated_change_at_a_relaxed_volume_eV": -0.01, "host's_largest_move_Å": "Al 1.65", "without_the_guest": "the glass relaxes to another state, at +0.04 eV on the searches' settings", "atoms_near": "Al -0.89 -1.79 -0.88; Al 2.12 0.40 0.59; Ti -2.17 0.03 0.88; Ti -1.30 0.63 -1.89; Ti 0.26 2.40 0.10; Al 0.22 0.76 2.28; Ti 0.66 -1.86 1.40; Al 1.61 -1.16 -1.42; Al 1.61 1.52 -2.11"}, "highest_saddle": {"neighbours_Å": "Al 2.13, Al 2.18, Ti 2.23, Ti 2.46, Ti 2.55, Ti 2.58", "cell's_moment_μB": {"with_the_guest": 4.77, "glass_alone": 5.04}, "wavenumbers_per_cm": "181i, 417, 569", "partial_volume_Å³": 6.9, "estimated_change_at_a_relaxed_volume_eV": -0.01, "host's_largest_move_Å": "Al 1.49", "without_the_guest": "the glass relaxes back", "atoms_near": "Al 1.91 -0.93 0.18; Al -0.81 2.01 -0.23; Ti -2.12 -0.67 0.22; Ti -0.04 -1.74 -1.74; Ti 1.28 1.14 -1.89; Ti 1.47 1.72 1.23; Al -0.94 1.06 2.22; Al 1.31 -0.70 2.60; Ti -0.04 -2.92 1.14; Ti -2.29 1.06 -2.19"}, "total_energies_over_the_lowest_site's_on_the_searches'_settings_eV": {"an_even_sample_of_the_places": [["4 Al, 3 Ti", 0.48], ["3 Al, 4 Ti", 1.07], ["4 Al, 3 Ti", 1.05], ["4 Al, 3 Ti", 1.25], ["4 Al, 3 Ti", 1.53], ["4 Al, 2 Ti", 1.6], ["2 Al, 4 Ti", 1.71], ["3 Al, 4 Ti", 1.75], ["4 Al, 2 Ti", 1.96], ["4 Al, 2 Ti", 2.16]], "one_period_of_the_chain": [{"from": "3 Al, 5 Ti", "site_eV": 0.11, "jump_Å": 2.9, "through": "2 Al, 4 Ti", "converged_saddle_eV": 2.11}, {"from": "3 Al, 4 Ti", "site_eV": 1.59, "jump_Å": 0.4, "saddle": "none on the potential"}, {"from": "3 Al, 4 Ti", "site_eV": 0.91, "jump_Å": 0.4, "saddle": "none on the potential"}, {"from": "3 Al, 4 Ti", "site_eV": 1.08, "jump_Å": 2.4, "through": "2 Al, 4 Ti", "top_eV": 1.94}, {"from": "2 Al, 4 Ti", "site_eV": 0.88, "jump_Å": 1.9, "through": "2 Al, 4 Ti", "rough_path's_top_eV": 1.51}, {"from": "1 Al, 5 Ti", "site_eV": 0.78, "jump_Å": 0.0, "saddle": "none on the potential"}, {"from": "1 Al, 5 Ti", "site_eV": 0.75, "jump_Å": 1.4, "through": "1 Al, 4 Ti", "rough_path's_top_eV": 1.4}, {"from": "2 Al, 4 Ti", "site_eV": 1.21, "jump_Å": 0.8, "through": "2 Al, 4 Ti", "top_eV": 1.43}, {"from": "2 Al, 4 Ti", "site_eV": 1.42, "jump_Å": 0.6, "through": "2 Al, 3 Ti", "top_eV": 1.43}, {"from": "3 Al, 4 Ti", "site_eV": 1.36, "jump_Å": 1.6, "through": "1 Al, 4 Ti", "top_eV": 1.36}, {"from": "3 Al, 4 Ti", "site_eV": 0.24, "jump_Å": 1.6, "through": "2 Al, 3 Ti", "top_eV": 1.8}, {"from": "2 Al, 5 Ti", "site_eV": 1.8, "jump_Å": 1.1, "through": "2 Al, 4 Ti", "top_eV": 1.7}, {"from": "3 Al, 3 Ti", "site_eV": 0.98, "jump_Å": 1.2, "through": "3 Al, 3 Ti", "top_eV": 0.95}, {"from": "5 Al, 3 Ti", "site_eV": 0.65, "jump_Å": 1.9, "through": "3 Al, 3 Ti", "top_eV": 1.56}, {"from": "4 Al, 3 Ti", "site_eV": 1.37, "jump_Å": 2.8, "through": "3 Al, 3 Ti", "top_eV": 2.13}, {"from": "3 Al, 4 Ti", "site_eV": 1.35, "jump_Å": 0.7, "through": "2 Al, 4 Ti", "top_eV": 1.56}, {"from": "3 Al, 4 Ti", "site_eV": 1.46, "jump_Å": 1.7, "through": "2 Al, 3 Ti", "top_eV": 1.84}, {"from": "3 Al, 3 Ti", "site_eV": 1.48, "jump_Å": 0.5, "through": "3 Al, 3 Ti", "top_eV": 1.99}, {"from": "3 Al, 3 Ti", "site_eV": 1.94, "jump_Å": 1.8, "through": "3 Al, 2 Ti", "top_eV": 2.26}, {"from": "4 Al, 4 Ti", "site_eV": 1.77, "jump_Å": 1.9, "through": "4 Al, 2 Ti", "top_eV": 2.17}, {"from": "3 Al, 3 Ti", "site_eV": 1.81, "jump_Å": 0.2, "through": "3 Al, 3 Ti", "top_eV": 1.82}, {"from": "4 Al, 4 Ti", "site_eV": 1.63, "jump_Å": 0.0, "through": "2 Al, 4 Ti", "top_eV": 1.9}, {"from": "2 Al, 4 Ti", "site_eV": 1.92, "jump_Å": 2.0, "through": "2 Al, 4 Ti", "top_eV": 2.14}, {"from": "2 Al, 4 Ti", "site_eV": 1.55, "jump_Å": 2.0, "through": "2 Al, 4 Ti", "top_eV": 1.65}]}}}}, "doubts": ["Some of these results are doubtful; see the notes after them."], "notes_on_the_results": {"doubts": ["In cell 3, at the lowest site one of the host's Al atoms has moved 1.7 Å, to another place. The search can miss lower sites of that sort, and the way to this one wasn't calculated."]}, "run_times": ["r²SCAN relaxation of the glass alone, in VASP, 3 runs (100 atoms): 393 to 714 s each on 16 vCPUs (AMD EPYC, Intel Xeon).", "a map of the guest's sites and hops on the learned potential PET-MAD-S 1.6, 3 runs (101 atoms): 2,452 to 3,769 s each on 32 vCPUs (AMD EPYC, Intel Xeon).", "r²SCAN single points, relaxations and vibrations at the guest's sites, in VASP, 6 runs (101 atoms): 497 to 2,933 s each on 32 vCPUs (AMD EPYC, Intel Xeon).", "final r²SCAN single point without spin, in VASP, 9 runs (100 to 101 atoms): 636 to 1,901 s each on 32 vCPUs (AMD EPYC, Intel Xeon).", "final r²SCAN single point with spin, in VASP, 9 runs (100 to 101 atoms): 2,582 to 5,524 s each on 32 vCPUs (AMD EPYC, Intel Xeon).", "r²SCAN single points with and without spin, in VASP, 6 runs (101 atoms): 799 to 1,273 s each on 16 vCPUs (AMD EPYC, Intel Xeon).", "final PBEsol single point without spin, in VASP, 9 runs (100 to 101 atoms): 266 to 589 s each on 32 vCPUs (AMD EPYC, Intel Xeon).", "final RPBE single point without spin, in VASP, 9 runs (100 to 101 atoms): 304 to 1,609 s each on 32 vCPUs (AMD EPYC, Intel Xeon).", "r²SCAN relaxation of the glass with its guest taken out, in VASP, 10 runs (100 atoms): 696 to 1,843 s each on 16 vCPUs (AMD EPYC, Intel Xeon).", "r²SCAN single points, saddles and vibrations along the guest's chains of hops, in VASP, 3 runs (101 atoms): 4,473 to 7,031 s each on 32 vCPUs (AMD EPYC, Intel Xeon).", "the guest in the host's atoms' places, on the learned potential PET-MAD-S 1.6, 3 runs (101 atoms): 749 to 1,229 s each on 32 vCPUs (AMD EPYC, Intel Xeon).", "r²SCAN single points of the guest's gas or crystal, in VASP (12 atoms): 258 s on 16 vCPUs (AMD EPYC).", "PBEsol single points of the guest's gas or crystal, in VASP (12 atoms): 180 s on 16 vCPUs (AMD EPYC).", "RPBE single points of the guest's gas or crystal, in VASP (12 atoms): 163 s on 16 vCPUs (AMD EPYC)."]}